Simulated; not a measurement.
{"formula": "LaSbF8", "space_group": "P2_1/m", "property": "elastic stiffness", "method": {"name": "r²SCAN, from the stresses under strains of about 1% with the atoms relaxed, at 0 K", "program": "dft", "known_error": "In our tests of r²SCAN on semiconductors and insulators without moments, the bulk modulus was typically 6% from the measured one (167 crystals), and the shear modulus 4%, mostly too high (57)."}, "notes": ["The constants are the independent ones, in Voigt's notation, with x along a and y in the plane of a and b.", "The first three moduli are a polycrystal's, as Hill's means of Reuss's and Voigt's bounds, and they give the sound speeds and the Debye temperature. The hydrostatic bulk modulus is a single crystal's, in the limit of zero pressure. The minimum conductivity is Cahill's estimate of what vibrations alone would carry in the same solid fully disordered, at high temperature, and isn't the crystal's.", "An elastically stable crystal can still have unstable vibrations.", "The values leave out spin–orbit coupling.", "The remaining notes are on the crystal's structure and ground state.", "The gap of a halide in r²SCAN is typically 25 to 35% too narrow, by our tests."], "structure": {"cell": {"a": 6.434, "b": 6.782, "c": 7.307, "beta": 105.86}, "sites": [["La", "2e", 0.0855, 0.25, 0.415], ["Sb", "2e", 0.6945, 0.25, 0.8082], ["F", "2e", 0.4591, 0.25, 0.9086], ["F", "2e", 0.5089, 0.25, 0.5567], ["F", "2e", 0.8826, 0.25, 0.0611], ["F", "2e", 0.9497, 0.25, 0.7239], ["F", "4f", 0.1967, 0.5255, 0.6045], ["F", "4f", 0.2839, 0.0296, 0.2035]], "relaxed_in": "r²SCAN", "starting_structure": "a guess, made by putting other elements into another crystal's structure, and relaxing or resizing it with learned potentials"}, "values": {"bulk_modulus_GPa": 32.1, "shear_modulus_GPa": 14.0, "young_modulus_GPa": 36.6, "poisson_ratio": 0.31, "elastically_stable": true, "elastic_constants_GPa": {"C11": 36.9, "C12": 21.2, "C13": 24.2, "C22": 59.8, "C23": 25.8, "C33": 65.4, "C44": 11.5, "C55": 16.2, "C66": 14.2, "C15": 4.2, "C25": 0.3, "C35": 5.2, "C46": -0.4}, "density_g_per_cm3": 4.47, "hydrostatic_bulk_modulus_GPa": 30.4, "bulk_modulus_bounds_GPa": [30.4, 33.8], "shear_modulus_bounds_GPa": [13.5, 14.4], "universal_anisotropy_index": 0.46, "bulk_over_shear_modulus": 2.3, "young_moduli_along_x_y_z_GPa": [24.7, 44.3, 46.0], "linear_compressibilities_along_x_y_z_per_TPa": [20.1, 7.23, 5.57], "longitudinal_sound_speed_km_per_s": 3.37, "transverse_sound_speed_km_per_s": 1.77, "mean_sound_speed_km_per_s": 1.98, "debye_temperature_K": 237, "minimum_lattice_thermal_conductivity_W_per_m_K": 0.62}, "ground_state": {"method": "r²SCAN", "program": "dft", "energy_above_hull_meV_per_atom": 0, "magnetic_order": "none"}, "run_times": {"this_property": ["r²SCAN relaxation in a fixed cell for the elastic constants, 9 runs (20 atoms, 60 k-points): from 13 s to 35 s (both of those: 5 steps) on 16 vCPUs (AMD EPYC), summing to 3.3 min."]}}